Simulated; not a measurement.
{"series": "N replaced by 3 F, on bare β-Si₃N₄(10-10)", "what_changes": "the coverage", "about": "These values are gathered from the members' own records, and the series may have further members that aren't given here. A pair of members is compared in the methods that have both. The methods disagree on it if two put it in opposite orders, each by more than any stated margin, and it's otherwise too close to tell if one is within that margin. Signs are counted likewise. A percentage is null where the mean size is within the margin. Agreement between methods doesn't show that they're right.", "quantities": [{"quantity": "the mean energy of N(surface) + 3 HF(g) → 3 F(surface) + NH₃(g), in eV", "methods_and_checks": ["r²SCAN+rVV10, on the lowest structures that a search on learned potentials and DFT's relaxations found. A mean or a change counts from the starting surface. RPBE, rev-vdW-DF2 and HSE06 are single points on the r²SCAN+rVV10 structures and lattice, and of those only rev-vdW-DF2 has dispersion. The cell keeps the untreated lattice, so a modified layer can be strained. Energies have no zero-point, thermal or spin–orbit terms, and none is a barrier. These values haven't been checked against measurements."], "members": [{"member": "0.8 per nm², or 1/6 for each (1×1) cell of the unreconstructed face", "note": "Back bonds broken in the cell, besides those of the atoms that were exchanged: 2. Added atoms that lie beneath a neighbour: 0. New bonds among the surface's own atoms: 1 N–N.", "r²SCAN+rVV10": -8.84, "RPBE": -8.57, "rev-vdW-DF2": -8.56, "HSE06": -8.73}, {"member": "1.5 per nm², or 1/3 for each (1×1) cell of the unreconstructed face", "note": "Back bonds broken in the cell, besides those of the atoms that were exchanged: 3. Added atoms that lie beneath a neighbour: 0.", "r²SCAN+rVV10": -7.94, "RPBE": -6.92, "rev-vdW-DF2": -7.27, "HSE06": -7.54}, {"member": "2.3 per nm², or 1/2 for each (1×1) cell of the unreconstructed face", "note": "Back bonds broken in the cell, besides those of the atoms that were exchanged: 3. Added atoms that lie beneath a neighbour: 0.", "r²SCAN+rVV10": -7.61, "RPBE": -6.6, "rev-vdW-DF2": -6.96, "HSE06": -7.2}, {"member": "3.0 per nm², or 2/3 for each (1×1) cell of the unreconstructed face", "note": "Back bonds broken in the cell, besides those of the atoms that were exchanged: 3. Added atoms that lie beneath a neighbour: 2. Atoms other than H, N, O, S and halogens that lie over 1.2 Å from the starting places that they best match: 4 Si (up to 1.3 Å).", "r²SCAN+rVV10": -6.6, "RPBE": -5.51, "rev-vdW-DF2": -6.01, "HSE06": -6.1}, {"member": "4.5 per nm², or 1 for each (1×1) cell of the unreconstructed face", "note": "Back bonds broken in the cell, besides those of the atoms that were exchanged: 15. Added atoms that lie beneath a neighbour: 6. Atoms other than H, N, O, S and halogens that lie over 1.2 Å from the starting places that they best match: 12 Si (up to 2.5 Å; 7 lifted by over 1.5 Å, and at most 1.7). With so many moved, another matching of the atoms could give far fewer broken and new bonds. New bonds among the surface's own atoms: 18 Si–N.", "r²SCAN+rVV10": -5.88, "RPBE": -5.39, "rev-vdW-DF2": -5.41, "HSE06": -5.65}, {"member": "6.0 per nm², or 4/3 for each (1×1) cell of the unreconstructed face", "note": "Back bonds broken in the cell, besides those of the atoms that were exchanged: 11. Added atoms that lie beneath a neighbour: 6. Atoms other than H, N, O, S and halogens that lie over 1.2 Å from the starting places that they best match: 12 Si (up to 4.8 Å; 10 lifted by over 1.5 Å, and at most 4.1). With so many moved, another matching of the atoms could give far fewer broken and new bonds. New bonds among the surface's own atoms: 14 Si–N.", "r²SCAN+rVV10": -5.17, "RPBE": -4.68, "rev-vdW-DF2": -4.72, "HSE06": -4.93}], "agreement": {"margin": 0.03, "all methods": {"on_each_member's_sign": {"agree": 6, "disagree": 0}, "on_each_pair's_order": {"agree": 15, "disagree": 0}}, "RPBE against r²SCAN+rVV10": {"on_each_member's_sign": {"agree": 6, "disagree": 0}, "on_each_pair's_order": {"agree": 15, "disagree": 0}, "mean_difference": 0.728, "mean_absolute_difference_as_percent_of_the_mean_size": 10.4, "mean_absolute_difference_in_changes_between_members_as_percent_of_their_mean_size": 24.3}, "rev-vdW-DF2 against r²SCAN+rVV10": {"on_each_member's_sign": {"agree": 6, "disagree": 0}, "on_each_pair's_order": {"agree": 15, "disagree": 0}, "mean_difference": 0.518, "mean_absolute_difference_as_percent_of_the_mean_size": 7.4, "mean_absolute_difference_in_changes_between_members_as_percent_of_their_mean_size": 10.5}, "HSE06 against r²SCAN+rVV10": {"on_each_member's_sign": {"agree": 6, "disagree": 0}, "on_each_pair's_order": {"agree": 15, "disagree": 0}, "mean_difference": 0.315, "mean_absolute_difference_as_percent_of_the_mean_size": 4.5, "mean_absolute_difference_in_changes_between_members_as_percent_of_their_mean_size": 10.4}}}, {"quantity": "the rise of the vacuum level over the slab's inside, in eV", "methods_and_checks": ["r²SCAN+rVV10, on the lowest structures that a search on learned potentials and DFT's relaxations found. A mean or a change counts from the starting surface. RPBE, rev-vdW-DF2 and HSE06 are single points on the r²SCAN+rVV10 structures and lattice, and of those only rev-vdW-DF2 has dispersion. The cell keeps the untreated lattice, so a modified layer can be strained. Energies have no zero-point, thermal or spin–orbit terms, and none is a barrier. These values haven't been checked against measurements. A rebuilt layer's shift of levels depends on the structure that its search ended in, which all the methods share. In 76 such layers a second search moved it by a mean 22% (0.24 eV) in r²SCAN+rVV10, and by up to 2 eV, with a change of sign. It moved 78 plain overlayers' shifts by a mean 4%, and seven of those by 0.05 to 0.5 eV."], "members": [{"member": "0.8 per nm², or 1/6 for each (1×1) cell of the unreconstructed face", "r²SCAN+rVV10": 0.17, "RPBE": 0.19, "rev-vdW-DF2": 0.17, "HSE06": 0.19}, {"member": "1.5 per nm², or 1/3 for each (1×1) cell of the unreconstructed face", "r²SCAN+rVV10": 0.39, "RPBE": 0.4, "rev-vdW-DF2": 0.38, "HSE06": 0.43}, {"member": "2.3 per nm², or 1/2 for each (1×1) cell of the unreconstructed face", "r²SCAN+rVV10": 0.88, "RPBE": 0.88, "rev-vdW-DF2": 0.84, "HSE06": 0.95}, {"member": "3.0 per nm², or 2/3 for each (1×1) cell of the unreconstructed face", "r²SCAN+rVV10": 0.78, "RPBE": 0.78, "rev-vdW-DF2": 0.75, "HSE06": 0.85}, {"member": "4.5 per nm², or 1 for each (1×1) cell of the unreconstructed face", "r²SCAN+rVV10": 0.79, "RPBE": 0.78, "rev-vdW-DF2": 0.75, "HSE06": 0.84}, {"member": "6.0 per nm², or 4/3 for each (1×1) cell of the unreconstructed face", "r²SCAN+rVV10": 0.83, "RPBE": 0.83, "rev-vdW-DF2": 0.79, "HSE06": 0.89}], "agreement": {"margin": 0.03, "all methods": {"on_each_member's_sign": {"agree": 6, "disagree": 0}, "on_each_pair's_order": {"agree": 14, "disagree": 0, "too_close_to_tell": 1}}, "RPBE against r²SCAN+rVV10": {"on_each_member's_sign": {"agree": 6, "disagree": 0}, "on_each_pair's_order": {"agree": 14, "disagree": 0, "too_close_to_tell": 1}, "mean_difference": 0.00333, "mean_absolute_difference_as_percent_of_the_mean_size": 1.0, "mean_absolute_difference_in_changes_between_members_as_percent_of_their_mean_size": 3.7}, "rev-vdW-DF2 against r²SCAN+rVV10": {"on_each_member's_sign": {"agree": 6, "disagree": 0}, "on_each_pair's_order": {"agree": 14, "disagree": 0, "too_close_to_tell": 1}, "mean_difference": -0.0267, "mean_absolute_difference_as_percent_of_the_mean_size": 4.2, "mean_absolute_difference_in_changes_between_members_as_percent_of_their_mean_size": 6.1}, "HSE06 against r²SCAN+rVV10": {"on_each_member's_sign": {"agree": 6, "disagree": 0}, "on_each_pair's_order": {"agree": 14, "disagree": 0, "too_close_to_tell": 1}, "mean_difference": 0.0517, "mean_absolute_difference_as_percent_of_the_mean_size": 8.1, "mean_absolute_difference_in_changes_between_members_as_percent_of_their_mean_size": 7.2}}}, {"quantity": "the energy to take off SiF₄(g), in eV", "methods_and_checks": ["r²SCAN+rVV10. Each value is one local removal from the lowest structure that a search found, with ligands from within 5 Å. What stays behind was only relaxed, so a value is an upper bound, and can jump by several eV between members with the atom that was within reach and how well its hole heals. All the methods share those structures, so their agreement doesn't make such a jump a trend in etching. None has been checked against a measurement. RPBE, rev-vdW-DF2 and HSE06 are single points on the r²SCAN+rVV10 structures and lattice, and of those only rev-vdW-DF2 has dispersion. The cell keeps the untreated lattice, so a modified layer can be strained. Energies have no zero-point, thermal or spin–orbit terms, and none is a barrier."], "members": [{"member": "1.5 per nm², or 1/3 for each (1×1) cell of the unreconstructed face", "note": "Bonds cut: 5 Si–F and 3 Si–N. It had 1 of its 4 ligands, and took 3 from other atoms.", "r²SCAN+rVV10": 10.5, "RPBE": 8.15, "rev-vdW-DF2": 9.58, "HSE06": 10.01}, {"member": "2.3 per nm², or 1/2 for each (1×1) cell of the unreconstructed face", "note": "Bonds cut: 3 Si–N and 4 Si–F. It had 1 of its 4 ligands, and took 3 from other atoms.", "r²SCAN+rVV10": 9.67, "RPBE": 7.74, "rev-vdW-DF2": 8.93, "HSE06": 9.15}, {"member": "3.0 per nm², or 2/3 for each (1×1) cell of the unreconstructed face", "note": "Bonds cut: 3 Si–N and 3 Si–F. It had 1 of its 4 ligands, and took 3 from other atoms.", "r²SCAN+rVV10": 6.34, "RPBE": 4.71, "rev-vdW-DF2": 5.86, "HSE06": 5.74}, {"member": "4.5 per nm², or 1 for each (1×1) cell of the unreconstructed face", "note": "Bonds cut: 2 Si–F and 2 Si–N. It had 2 of its 4 ligands, and took 2 from other atoms.", "r²SCAN+rVV10": 5.91, "RPBE": 4.49, "rev-vdW-DF2": 5.45, "HSE06": 5.36}, {"member": "6.0 per nm², or 4/3 for each (1×1) cell of the unreconstructed face", "note": "Bonds cut: 1 Si–N and 1 Si–F. It had 3 of its 4 ligands, and took 1 from other atoms.", "r²SCAN+rVV10": 3.1, "RPBE": 2.23, "rev-vdW-DF2": 2.79, "HSE06": 2.75}], "agreement": {"margin": 0.03, "all methods": {"on_each_member's_sign": {"agree": 5, "disagree": 0}, "on_each_pair's_order": {"agree": 10, "disagree": 0}}, "RPBE against r²SCAN+rVV10": {"on_each_member's_sign": {"agree": 5, "disagree": 0}, "on_each_pair's_order": {"agree": 10, "disagree": 0}, "mean_difference": -1.64, "mean_absolute_difference_as_percent_of_the_mean_size": 23.1, "mean_absolute_difference_in_changes_between_members_as_percent_of_their_mean_size": 18.7}, "rev-vdW-DF2 against r²SCAN+rVV10": {"on_each_member's_sign": {"agree": 5, "disagree": 0}, "on_each_pair's_order": {"agree": 10, "disagree": 0}, "mean_difference": -0.582, "mean_absolute_difference_as_percent_of_the_mean_size": 8.2, "mean_absolute_difference_in_changes_between_members_as_percent_of_their_mean_size": 8.1}, "HSE06 against r²SCAN+rVV10": {"on_each_member's_sign": {"agree": 5, "disagree": 0}, "on_each_pair's_order": {"agree": 10, "disagree": 0}, "mean_difference": -0.502, "mean_absolute_difference_as_percent_of_the_mean_size": 7.1, "mean_absolute_difference_in_changes_between_members_as_percent_of_their_mean_size": 3.0}}}]}